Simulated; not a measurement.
{"property": "local vibrational modes of a defect", "host": "β-Si₃N₄", "formula": "Si3N4", "defect": "C on a site of Si paired with a vacancy of N", "symbol": "C_Si–v_N", "charge": "+3", "space_group_of_the_host": "P6_3/m", "series": ["Local modes of C on a site of Si paired with another defect, in β-Si₃N₄", "Local modes of C_Si–v_N in β-Si₃N₄, by charge", "Local modes of C_Si–v_N(+3) across hosts"], "method": "Every value is calculated by DFT, and not measured, in the plane-wave PAW program VASP 6.6.1, and is in the meta-GGA r²SCAN unless it's under another method's name. The cell has 84 sites, on the lattice of r²SCAN in our DFT code, with one mean-value k-point, a cutoff of 500 eV and the PAW files C_GW_new, N_GW_new and Si. Its charge has a uniform background, and its forces no correction for that. Each run began with a rough one in PBEsol, from neutral atoms, whose mismatch in charge can set off a BRMIX warning there. The form and spin that it starts from were the lowest at this charge in HSE06, in a search of many sites, shapes and spins in our DFT code, on an earlier build, in which this charge is stable for some Fermi levels. That leaves out states whose carrier spreads into the host's bands. Such a search misses a lower form in about 4% of cases. r²SCAN relaxed that start, and moved the light atom (C#1) by ±0.02 Å along three axes. The other force constants began as the perfect supercell's in r²SCAN, with guessed springs for new bonds. Those that a local mode needs were then calculated, by further moves along it, until at least 95% of it lay along calculated moves. That analysis is by our own code. To compare methods, the screened hybrid HSE06 and the GGAs PBEsol and RPBE were each set to relax the defect in that cell, and to move it there along the highest of those modes, up to three (only the highest of a degenerate set), allowing for a small change in their shape. All keep that one lattice. Each method's own would change its values. There is no dispersion term, spin–orbit coupling, temperature or zero-point expansion of the lattice.", "lab_check": "For modes of heavier atoms, r²SCAN passed a check against 45 measured lines in semiconductors, with none in an oxide. It found no mode for one. Its harmonic values of the rest were 2.0% off on average and 9% at worst, and its changes between defects in one host were 8% off, with the right sign in 269 of the 270 that were over 3%. HSE06 was about 2% off, and PBEsol and RPBE 3 to 4% too low. Over both H and heavier atoms, 45 isotope shifts were 4.6% off. Most of the measured lines were read in abstracts, reviews and tables, and no mode in a gap of the host's bands was among them.", "known_error": "In 95 defects in oxides, nitrides and other crystals with wide gaps, a cell of about twice this size changed local modes by 0.5% on average and 2.6% at most, but for one that relaxed otherwise. A 2×2×2 k-mesh changed those of about 120 defects by 0.2% on average and 3% at most. Harder PAW files at 950 eV changed 115 defects' modes by 0.5% on average and 7% at most. Moving every atom changed three defects' by at most 0.2%. A mode near a band's edge can count as local in one cell and not in another, and one can be missed if it's weakly localised, above all in a gap, or if it lies mostly on a displaced neighbour. Under 1,000 cm⁻¹ HSE06's values, which come from its forces, are now and then rough. ", "definitions": "A local mode here lies outside the perfect crystal's phonon bands (over 1% above their top, or in a gap and 2.5% clear of them), and has at least 30% of its kinetic energy on the light atoms and their neighbours. The defect's other atoms may have modes of their own, which are given apart, and only where they were calculated and lie over 2% above the bands. The point group is that of the atoms within about 3 Å of the defect, to 0.05 Å. Modes that it makes degenerate are given as one, at their mean, since the cell's shape and its k-points can split them, and can lower the point group too. Wavenumbers are harmonic unless they're called anharmonic, and are for each element's commonest isotope. Whether a mode shows in infrared absorption or Raman scattering isn't calculated. A light atom's force constants and own wavenumbers are with every other atom held, along its three principal axes, and aren't lines of a spectrum. Its quartiles are those of the wavenumbers among which its kinetic energy along that axis is shared once all atoms move. Inside the host's bands these are rough, since they rest mostly on the perfect crystal's force constants, and are no sharp lines. A small v is a vacancy.", "structure_in_r²SCAN": {"shape": "One C lies 0.67 Å from a 4-fold site of Si, with 3 N at 1.38 to 1.40 Å. A 3-fold site of N is empty, 2.40 Å from the C.", "point_group": "Cs", "atoms_Å": {"C#1": "0.000 0.000 0.000", "N#2": "1.375 -0.070 -0.002", "N#3": "-0.694 0.029 -1.217", "N#4": "-0.688 0.025 1.221", "Si#5": "-1.776 3.826 0.001", "Si#6": "2.384 3.381 -0.007"}, "largest_force_left_eV/Å": 0.008}, "electrons_in_r²SCAN": {"net_spin_μB": 0, "least_gap_within_one_spin_at_the_k_point_eV": 3.42, "energies_of_other_net_spins_above_it_unrelaxed_eV": {"2 μB": 3.61}}, "top_of_the_host's_phonon_bands_in_r²SCAN": "1121 cm⁻¹, from the force constants of a perfect cell of 168 sites. Those lack the long-range field of the longest longitudinal optical waves, which may lie higher, or in a gap. Without that field a gap among the optical bands can also close, and a mode in it then isn't listed.", "local_modes": [{"r²SCAN_wavenumber_cm⁻¹": 1289, "degeneracy": 1, "lies": "15% above the host's phonon bands", "motion": "It mainly stretches N#2–C#1.", "shares_of_its_kinetic_energy": {"C#1": 0.63, "N#2": 0.22, "N#4": 0.03, "N#3": 0.03}, "moves_for_a_longest_of_1": {"C#1": "-1.00 -0.02 0.01", "N#2": "0.55 -0.06 0.00", "N#3": "0.19 0.04 0.04", "N#4": "0.20 0.04 -0.05"}, "changes_of_bonds_with_those_moves": {"C#1–N#2": 1.55, "C#1–N#3": -0.61, "C#1–N#4": -0.64}, "direction_of_C#1's_move": "89° from the c axis", "isotopes_in_r²SCAN": [{"change": "¹³C in place of ¹²C at C#1", "wavenumber_cm⁻¹": 1258, "shift_cm⁻¹": -31.1}, {"change": "¹⁵N in place of ¹⁴N at N#2", "wavenumber_cm⁻¹": 1280, "shift_cm⁻¹": -9.1}], "by_method_cm⁻¹": {"r²SCAN": 1289, "HSE06": 1320, "PBEsol": 1296, "RPBE": 1288}, "methods'_range_as_%_of_their_mean": 2.5}, {"r²SCAN_wavenumber_cm⁻¹": 1225, "degeneracy": 1, "lies": "9% above the host's phonon bands", "shares_of_its_kinetic_energy": {"C#1": 0.61, "N#3": 0.11, "N#4": 0.1, "N#2": 0.04}, "moves_for_a_longest_of_1": {"C#1": "0.02 0.00 1.00", "N#2": "0.00 0.00 -0.23", "N#3": "-0.09 0.04 -0.38", "N#4": "0.08 -0.04 -0.37"}, "changes_of_bonds_with_those_moves": {"C#1–N#3": 1.25, "C#1–N#4": -1.22}, "direction_of_C#1's_move": "1° from the c axis", "isotopes_in_r²SCAN": [{"change": "¹³C in place of ¹²C at C#1", "wavenumber_cm⁻¹": 1197, "shift_cm⁻¹": -28.3}], "by_method_cm⁻¹": {"r²SCAN": 1225, "HSE06": 1251, "PBEsol": 1240, "RPBE": 1232}, "methods'_range_as_%_of_their_mean": 2.1}], "light_atoms_in_r²SCAN": [{"atom": "C#1", "neighbours_Å": {"N#2": 1.377, "N#3": 1.401, "N#4": 1.402}, "principal_axes": [{"axis": "-1.00 -0.03 0.00", "force_constant_eV/Å²": 53.3, "own_wavenumber_cm⁻¹": 1099, "quartiles_cm⁻¹": [660, 1290, 1290]}, {"axis": "0.00 0.00 1.00", "force_constant_eV/Å²": 48.1, "own_wavenumber_cm⁻¹": 1044, "quartiles_cm⁻¹": [630, 1230, 1230]}, {"axis": "-0.03 1.00 0.00", "force_constant_eV/Å²": 21.0, "own_wavenumber_cm⁻¹": 690, "quartiles_cm⁻¹": [610, 750, 750]}]}], "bonds_by_method_Å": {"mean from C#1 to N#2, N#3 and N#4": {"r²SCAN": 1.393, "HSE06": 1.388, "PBEsol": 1.39, "RPBE": 1.394}}, "host_crystal": {"primitive_cell_Å": ["0.0000 0.0000 -2.9061", "3.8027 -6.5865 0.0000", "-7.6055 0.0000 0.0000"], "supercell_matrices": {"84 sites": [[2, 1, 0], [2, -1, -1], [-2, 0, -1]]}}, "run_times": ["r²SCAN relaxation, force constants and local modes, in VASP, in the small cell (83 atoms): 1,661 s on 16 vCPUs (Intel Xeon).", "HSE06 relaxation and displacements, in VASP, in the small cell (83 atoms): 1,438 s on 16 vCPUs (AMD EPYC).", "PBEsol relaxation and displacements, in VASP, in the small cell (83 atoms): 390 s on 16 vCPUs (AMD EPYC).", "RPBE relaxation and displacements, in VASP, in the small cell (83 atoms): 338 s on 16 vCPUs (AMD EPYC).", "r²SCAN single point at another spin, in VASP, in the small cell (83 atoms): 107 s on 16 vCPUs (AMD EPYC)."]}